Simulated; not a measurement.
{"material": "Pm-3m BaMoO₃(110) on I-42d CdSnP₂(110)", "family": "metals on semiconductors and insulators", "design": {"substrate": "CdSnP2", "film": "BaMoO3", "fit": 1}, "method": "One abrupt interface between two stoichiometric slabs in vacuum, at 0 K, with the film strained to the substrate. Indices are on the axes of each space group's standard setting. Each crystal was relaxed beforehand in r²SCAN+rVV10 in VASP. The learned potential PET-MAD ranked its faces and endings, and with D3 chose the arrangement, and but for magnetic metals and some other magnets set the film's thinning and inner displacements and each slab's far face, which DFT holds as they are. r²SCAN+rVV10 in our DFT code (PAW, 480 eV, dipole correction) relaxed up to 6 Å on each side of the interface, and the same atoms of each slab alone, for up to three pairs of endings. The values are those of the pair with the highest work of separation less the cost of its two cuts, which is the potential's less what the bare slabs gain in DFT. Band edges are those of the unstrained bulk crystals in HSE06, plus any spin–orbit shift from r²SCAN in VASP, lined up by the atoms' potentials in each slab's middle, and followed to the interface along any field there.", "check_against_measurements": {"summary": "The barriers were compared with published measurements on 249 pairs, whatever face was measured and with a pair's two barriers related by its measured gap, and were 0.45 eV off for electrons and 0.53 for holes (root mean square), with the largest misses on wide gaps. Their differences between two substrates under one metal beat predicting none, though for electrons only narrowly without the gaps of over 5 eV, but those between two metals on one substrate didn't: they were 0.44 eV off against 0.38, though 70% of those measured at 0.2 eV or more had the right sign. The works were compared with those of 62 pairs, mostly from liquid drops on ceramics or glass and then raised by 28% (the median by which the solid metals' calculated surface energies exceed their liquids' measured surface tensions), and were 0.76 J/m² too high on average, most of all on nitrides, SiC and diamond, and their differences were worse than predicting none (1.04 against 0.54 J/m²). The dipole is unchecked. Where two metals' barriers were calculated to differ by 0.65 eV or more, the measured difference was typically a third of that, so a ranking of metals is the calculation's, and may not hold in real contacts. The 25 electron barriers that were calculated at 0.6 eV or less, with 1.5 eV or more for holes, were 0.5 eV too low on average. About a fifth of the library was added after this comparison: most of its magnets, ordered alloys and semimetals, every crystal of over 24 atoms, and those with Pr, Nd or a noble gas. Eleven electron barriers with those metals, seven of them Cr's, were then 0.77 eV off, or 0.43 without Cr on BN, which was 2.2 eV too low. Three more were stopped unfinished.", "properties": {"electron barrier": {"bar": "missed, with an error in a change of substrate of 0.63 eV, against a bar of 0.40 and 1.31 for predicting no change", "least_change_taken_as_resolved": "0.65 eV"}, "hole barrier": {"bar": "missed, with an error in a change of substrate of 0.80 eV, against a bar of 0.40 and 1.71 for predicting no change", "least_change_taken_as_resolved": "0.8 eV"}}, "failed": {"a barrier's change between two metals on one substrate": "an error of 0.44 eV, against a bar of 0.40 and 0.38 for predicting no change", "work of separation": "an error in a change of 1.04 J/m², against a bar of 0.45 and 0.54 for predicting no change"}}, "known_limit": "Against measurements of liquid metals on crystals with a gap, this method's works of separation did worse than predicting no change. They are those of ideal, clean faces, and can be many times the measured ones, above all on diamond, SiC and nitrides. Our DFT code often warns that a k-mesh, which is shifted off Γ, lacks the crystal's symmetry. For 107 bulk crystals with that warning, the HSE06 gaps were within 0.1 eV of VASP's. Its effect on the slabs is untested.", "warnings": ["Nothing tests how far the two crystals would react in time, or whether this interface could be grown. Other faces, endings or oxygen contents can give very different values."], "caution": "Some of these results are doubtful; see the notes after them.", "substrate": {"formula": "CdSnP2", "space_group": "I-42d", "lattice_lengths_A": [5.911, 5.911, 11.564], "face": "(110)", "cells_in_the_ending": 1, "outer_planes_before_relaxing": "CdSnP₂, CdSnP₂ at 2.1 Å", "on_the_relaxed_bare_face": "each element's outermost atom lies at a depth of 0.0 Å for P, 0.8 Å for Cd and 0.8 Å for Sn", "hse06_gap_eV": 1.2, "r2scan_rvv10_gap_without_spin_orbit_coupling_eV": 0.82, "spin_orbit_coupling_included": true, "bare_ionisation_energy_eV": 5.59, "bare_electron_affinity_eV": 4.39}, "film": {"formula": "BaMoO3", "space_group": "Pm-3m", "lattice_lengths_A": [4.03, 4.03, 4.03], "face": "(110)", "cells_in_the_ending": 1, "outer_planes_before_relaxing": "O, BaMoO at 1.4 Å, O₂ at 2.8 Å (the cut goes through a plane of O₂, and leaves it partly filled, with O)", "on_the_relaxed_bare_face": "each element's outermost atom lies at a depth of 0.0 Å for O, 1.1 Å for Ba and 1.2 Å for Mo", "note": "The lattice lengths are the unstrained crystal's, and the bare levels the strained film's.", "bare_work_function_eV": 3.31}, "fit": "2 cells of BaMoO₃(110) on 1 of CdSnP₂(110), with [1-1-1] along [1-11], in 48.3 Å² and 94 atoms; the film is strained by +3.7% and +1.5% in the plane and −1.8% along its normal", "values": {"electron_barrier_eV": -0.13, "hole_barrier_eV": 1.33, "work_of_separation_J_per_m2": 1.28, "shortest_distance_across_A": 2.08, "interface_dipole_eV": -0.95}, "standard_errors": {"electron_barrier_eV": 0.2, "hole_barrier_eV": 0.2, "interface_dipole_eV": 0.2}, "definitions": {"electron_barrier_eV": "The substrate's conduction edge less the Fermi level.", "hole_barrier_eV": "The Fermi level less the substrate's valence edge.", "work_of_separation_J_per_m2": "The energy to part the interface into two relaxed slabs, with the film still strained.", "shortest_distance_across_A": "The shortest distance between an atom of the substrate and one of the film.", "interface_dipole_eV": "How far joining raises the film's levels against the substrate's, from where a common vacuum level puts them.", "standard_errors": "Rough allowances for tied endings, a field in a slab, charge in r²SCAN's bands or a semimetal's gap on the k-mesh. They aren't statistical, and leave out the method's own error."}, "search": ["the learned potential PET-MAD, with D3's dispersion, relaxed 32 placings, and has a work of separation of 1.24 J/m² for this one", "CdSnP₂ ends, before relaxing and in one cell of its face, in CdSnP₂, CdSnP₂ at 2.1 Å", "BaMoO₃ ends, before relaxing and in one cell of its face, in O, BaMoO at 1.4 Å, O₂ at 2.8 Å (the cut goes through a plane of O₂, and leaves it partly filled, with O)"], "other_endings": [], "bonding": "shortest distance across 2.08 Å (O–Sn, the film's atom first); contacts within 1.17 times their covalent radii and 0.7 Å of both atoms' shortest: O–Sn 2.1 per nm² at 2.08 Å, Mo–P 4.1 per nm² at 2.58–2.79 Å, Ba–P 4.1 per nm² at 3.16–3.30 Å, Mo–Cd 2.1 per nm² at 3.17 Å", "structure": {"cell_A": [[7.135, 0.0, 0.0], [-2.236, 6.775, 0.0], [0.0, 0.0, 50.4]], "symbols": "P Cd Sn P P Cd Sn P P Cd Sn P P Cd Sn P P Cd Sn P P Cd Sn P P Cd Sn P P Cd Sn P P Cd Sn P P Cd Sn P P Cd Sn P O Ba Mo O O O Ba Mo O O O Ba Mo O O O Ba Mo O O O Ba Mo O O O Ba Mo O O O Ba Mo O O O Ba Mo O O O Ba Mo O O O Ba Mo O O", "substrate_atoms": 44, "positions_from_the_learned_potential_A": [[2.39, 6.08, 7.12], [2.16, 3.69, 7.89], [6.72, 0.17, 7.92], [-0.14, 2.6, 7.39], [-1.05, 5.94, 9.54], [1.39, 6.76, 9.43], [5.98, 3.43, 9.55], [3.62, 2.55, 9.63], [0.04, 2.58, 11.62], [7.12, 0.01, 11.69], [2.43, 3.39, 11.68], [2.46, 5.91, 11.65], [3.6, 2.51, 13.71], [-1.12, 3.39, 13.75], [3.57, -0.0, 13.75], [-1.05, 5.95, 13.78], [2.52, 5.95, 15.8], [2.45, 3.39, 15.84], [0.0, 0.0, 15.84], [0.03, 2.51, 15.87], [-1.08, 5.9, 17.89], [1.33, 6.78, 17.93], [-1.12, 3.39, 17.93], [3.64, 2.57, 17.96], [0.07, 2.57, 19.98], [0.0, 0.0, 20.02], [2.45, 3.39, 20.02], [2.48, 5.9, 20.05], [3.6, 2.51, 22.07], [-1.12, 3.39, 22.11], [3.57, -0.0, 22.11], [-1.05, 5.95, 22.14], [2.53, 5.94, 24.18], [2.4, 3.4, 24.11], [-0.0, 0.02, 24.17], [-0.0, 2.54, 24.28], [-1.08, 5.94, 26.27], [1.36, 6.72, 26.32], [5.91, 3.44, 26.3], [3.61, 2.48, 26.18], [-0.11, 2.6, 28.4], [6.71, 0.07, 27.98], [2.27, 3.29, 28.07], [2.26, 5.79, 28.59], [4.62, 4.67, 43.28], [4.69, 2.12, 42.03], [3.71, 5.46, 41.99], [6.97, 0.38, 41.95], [2.32, 6.39, 40.7], [4.63, 4.69, 40.49], [6.97, 0.46, 39.17], [3.42, 0.43, 39.2], [4.65, 2.12, 39.24], [4.7, 4.67, 37.8], [2.36, 6.35, 37.8], [4.65, 2.12, 36.4], [3.53, 5.51, 36.4], [-0.14, 0.43, 36.4], [2.37, 6.35, 34.98], [4.72, 4.66, 35.04], [6.97, 0.42, 33.6], [3.42, 0.44, 33.57], [4.65, 2.12, 33.59], [4.64, 4.7, 32.35], [2.34, 6.4, 32.12], [4.72, 2.07, 30.74], [3.54, 5.38, 30.82], [-0.05, 0.45, 30.79], [4.78, 4.6, 29.73], [2.17, 1.28, 43.28], [0.01, 5.51, 42.03], [1.26, 2.07, 41.99], [2.28, 3.77, 41.95], [-0.13, 3.0, 40.7], [2.18, 1.3, 40.49], [2.28, 3.84, 39.17], [5.87, 3.81, 39.2], [-0.03, 5.5, 39.24], [2.25, 1.28, 37.8], [-0.09, 2.97, 37.8], [-0.03, 5.51, 36.4], [1.09, 2.12, 36.4], [2.31, 3.82, 36.4], [-0.08, 2.96, 34.99], [2.25, 1.28, 35.01], [2.29, 3.82, 33.65], [-1.26, 3.82, 33.59], [-0.03, 5.51, 33.57], [2.25, 1.28, 32.22], [-0.14, 2.98, 32.15], [-0.09, 5.52, 30.71], [1.13, 2.1, 30.86], [2.27, 3.87, 30.97], [2.47, 1.73, 29.48]], "relaxed_positions_A": [[2.39, 6.08, 7.12], [2.16, 3.69, 7.89], [6.72, 0.17, 7.92], [-0.14, 2.6, 7.39], [-1.05, 5.94, 9.54], [1.39, 6.76, 9.43], [5.98, 3.43, 9.55], [3.62, 2.55, 9.63], [0.04, 2.58, 11.62], [7.12, 0.01, 11.69], [2.43, 3.39, 11.68], [2.46, 5.91, 11.65], [3.6, 2.51, 13.71], [-1.12, 3.39, 13.75], [3.57, 0.0, 13.75], [-1.05, 5.95, 13.78], [2.52, 5.95, 15.8], [2.45, 3.39, 15.84], [0.0, 0.0, 15.84], [0.03, 2.51, 15.87], [-1.08, 5.9, 17.89], [1.33, 6.78, 17.93], [-1.12, 3.39, 17.93], [3.64, 2.57, 17.96], [0.07, 2.57, 19.98], [0.0, 0.0, 20.02], [2.45, 3.39, 20.02], [2.48, 5.9, 20.05], [3.6, 2.51, 22.07], [-1.12, 3.39, 22.11], [3.57, 0.0, 22.11], [-1.05, 5.95, 22.14], [2.51, 5.92, 24.17], [2.37, 3.37, 24.12], [-0.02, 0.0, 24.18], [-0.04, 2.52, 24.28], [-1.09, 5.9, 26.25], [1.37, 6.69, 26.35], [5.89, 3.4, 26.33], [3.59, 2.44, 26.17], [-0.16, 2.47, 28.4], [6.7, -0.06, 28.03], [2.21, 3.2, 28.09], [2.2, 5.7, 28.58], [4.63, 4.7, 43.28], [4.71, 2.15, 42.03], [3.72, 5.49, 41.98], [6.98, 0.42, 41.95], [2.33, 6.42, 40.69], [4.65, 4.72, 40.49], [6.98, 0.49, 39.17], [3.43, 0.46, 39.2], [4.67, 2.15, 39.23], [4.72, 4.7, 37.8], [2.38, 6.39, 37.8], [4.67, 2.16, 36.4], [3.55, 5.54, 36.4], [-0.13, 0.46, 36.39], [2.4, 6.37, 34.97], [4.75, 4.68, 35.04], [7.01, 0.44, 33.59], [3.46, 0.45, 33.57], [4.68, 2.14, 33.59], [4.67, 4.73, 32.34], [2.36, 6.42, 32.1], [4.7, 2.14, 30.77], [3.51, 5.44, 30.78], [-0.03, 0.53, 30.82], [4.83, 4.71, 29.71], [2.18, 1.32, 43.28], [0.02, 5.54, 42.03], [1.28, 2.11, 41.98], [2.3, 3.8, 41.95], [-0.12, 3.03, 40.69], [2.2, 1.33, 40.49], [2.3, 3.88, 39.17], [5.88, 3.85, 39.2], [-0.02, 5.54, 39.23], [2.27, 1.31, 37.8], [-0.07, 3.0, 37.8], [-0.02, 5.54, 36.4], [1.1, 2.16, 36.4], [2.32, 3.85, 36.39], [-0.05, 2.99, 34.99], [2.28, 1.29, 35.01], [2.35, 3.84, 33.64], [-1.22, 3.86, 33.59], [0.01, 5.53, 33.57], [2.27, 1.32, 32.23], [-0.11, 3.03, 32.16], [-0.1, 5.61, 30.74], [1.11, 2.17, 30.87], [2.28, 3.9, 30.96], [2.5, 1.69, 29.5]], "largest_force_eV_per_A": 0.057}, "notes_on_the_results": {"warnings": ["The Fermi level has reached r²SCAN's own conduction band, whose carriers hold it back, so the barriers are less sure. The edges are read just behind the relaxed atoms.", "A negative barrier's size isn't reliable, since the edges were corrected after the charge had settled, and the k-mesh misses the band's extremum. It means that there is little or no barrier, and that the other is about the gap."]}, "run_times": ["structure search with the learned potential PET-MAD and D3 (94 atoms): 275 s on 16 vCPUs (AMD EPYC).", "r²SCAN+rVV10 potentials and edges of a bulk crystal in our DFT code (8 atoms): 12 s on 16 vCPUs (AMD EPYC).", "HSE06 band edges of a bulk crystal in our DFT code (8 atoms): 9 s on 16 vCPUs (AMD EPYC).", "r²SCAN+rVV10 relaxation of a slab in our DFT code, 3 runs (44 to 94 atoms): 63 to 473 s each on 16 vCPUs (AMD EPYC, Intel Xeon).", "r²SCAN+rVV10 single point of a slab in our DFT code, 3 runs (44 to 94 atoms): 50 to 947 s each on 16 vCPUs (AMD EPYC, Intel Xeon)."]}